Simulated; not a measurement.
{"formula": "K2MgSi4O10", "space_group": "P-1", "property": "orbital make-up of the electronic states", "method": {"name": "r²SCAN, with Löwdin's projections of the states", "program": "our DFT code", "known_error": "In our tests on 61 crystals, our DFT code and VASP agreed within 0.05 eV on a centre and 1 point on a share nine times in ten, but another choice of orbitals often changes a share by 10 to 60% of itself, and typically moves a centre by 0.1 eV, or by 0.3 for an early metal's d and 0.7 for a metal's p."}, "notes": ["Our DFT code projects the states on free atoms' orbitals, made orthogonal by Löwdin's method, and our own script averages over energy, so counts and shares are approximate.", "A shell's centre is the mean energy of the middle 80% of its filled states, over all its element's atoms, and its marks are the means around their 10% and 90% points. Its count includes its share of the bonds, so a formally empty shell has one too.", "What a shell has below the lowest energy that is counted, as in the 2s bands of N, O and F, is left out, so its count can be short.", "Energies are from the valence-band top, and states are counted down to −12 eV, or −17 for K 3p. A shell may have gaps between its marks, so its centre is a mean and needn't be a level. Weight in a distant band can pull a mark far out, and the centre too.", "The shares of the highest filled and the lowest empty state are means over any states that are degenerate with them. Those within 0.3 eV can differ, since a flatter band nearby can outweigh that state.", "The remaining notes are on the crystal's structure and ground state.", "The gap in r²SCAN is typically 20 to 30% too narrow, by our tests."], "caution": "Some of these results are doubtful; see the notes after them.", "structure": {"cell": {"a": 7.111, "b": 8.207, "c": 9.93, "alpha": 105.16, "beta": 101.78, "gamma": 112.68}, "sites": [["K", "2i", 0.1778, 0.3113, 0.4974], ["K", "2i", 0.2345, 0.7321, 0.9172], ["Mg", "2i", 0.2392, 0.1866, 0.0888], ["Si", "2i", 0.1125, 0.8769, 0.2389], ["Si", "2i", 0.2759, 0.5984, 0.2862], ["Si", "2i", 0.3082, 0.1268, 0.7609], ["Si", "2i", 0.4285, 0.8135, 0.6308], ["O", "2i", 0.0764, 0.1255, 0.689], ["O", "2i", 0.0806, 0.926, 0.0941], ["O", "2i", 0.1123, 0.6702, 0.206], ["O", "2i", 0.176, 0.3756, 0.2113], ["O", "2i", 0.276, 0.9168, 0.6628], ["O", "2i", 0.2935, 0.6544, 0.4612], ["O", "2i", 0.342, 0.0338, 0.3725], ["O", "2i", 0.3688, 0.1667, 0.9317], ["O", "2i", 0.4694, 0.718, 0.7446], ["O", "2i", 0.4824, 0.2849, 0.7179]], "relaxed_in": "r²SCAN", "starting_structure": "a guess, made by putting other elements into another crystal's structure, and relaxing or resizing it with learned potentials"}, "values": {"filled_shells": {"K 3p": {"electrons_per_atom": 6.0, "centre_eV": -11.26, "lower_mark_eV": -11.7, "upper_mark_eV": -10.7}, "Si 3p": {"electrons_per_atom": 0.9, "centre_eV": -4.71, "lower_mark_eV": -7.5, "upper_mark_eV": -1.7}, "O 2p": {"electrons_per_atom": 5.2, "centre_eV": -2.74, "lower_mark_eV": -6.6, "upper_mark_eV": -0.6}}, "shares_within_0.3_eV_of_the_valence_band_top_percent": {"O 2p": 95, "Si 3p": 2, "the rest": 3}, "shares_within_0.3_eV_of_the_conduction_band_bottom_percent": {"O 2p": 2, "Si 3p": 1, "the rest": 97}, "shares_of_the_highest_filled_state_percent": {"O 2p": 96, "Si 3p": 2, "the rest": 2}, "shares_of_the_lowest_empty_state_percent": {"O 2p": 1, "Si 3p": 1, "the rest": 99}}, "ground_state": {"method": "r²SCAN", "program": "our DFT code", "energy_above_hull_meV_per_atom": 0, "magnetic_order": "none"}, "notes_on_the_results": {"notes": ["The highest energy at which K 3p holds most of the states is −10.65 eV, and the next band begins 1.35 eV above that.", "The rest of the states lies in shells that aren't named, such as most elements' outer s, or in no orbital, as between the atoms. At the conduction-band bottom it is so large that the named shells are a poor description. Most metals' empty p shells aren't projected on, so their neighbours' counts and shares take in part of that weight."]}, "run_times": {"this_property": ["Our DFT code, r²SCAN single point with density of states (34 atoms, 48 k-points, 432-point k-mesh for the density of states): 2.6 min on 16 vCPUs (Intel Xeon)."]}}